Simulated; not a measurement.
{"material": "P6₃22 BaAl₂O₄(0001) on R-3m Bi₂Te₃(0001)", "family": "junctions of semiconductors and insulators", "design": {"substrate": "Bi2Te3", "film": "BaAl2O4", "fit": 1}, "method": "One abrupt interface between two stoichiometric slabs in vacuum, at 0 K, with the film strained to the substrate. Indices are on the axes of each space group's standard setting. Each crystal was relaxed beforehand in r²SCAN+rVV10 in VASP. The learned potential PET-MAD ranked its faces and endings, and with D3 chose the arrangement, and but for magnetic metals and some other magnets set the film's thinning and inner displacements and each slab's far face, which DFT holds as they are. r²SCAN+rVV10 in our DFT code (PAW, 480 eV, dipole correction) relaxed up to 6 Å on each side of the interface, and the same atoms of each slab alone, for up to three pairs of endings. The values are those of the pair with the highest work of separation less the cost of its two cuts, which is the potential's less what the bare slabs gain in DFT. Band edges are those of the unstrained bulk crystals in HSE06, plus any spin–orbit shift, lined up by the atoms' potentials in each slab's middle, and followed to the interface along any field there. The spin–orbit shifts of Bi₂Te₃ are HSE06's own, on that build. They're how far the whole zone's edges move, against the mean potential, when the coupling is turned on. The spin–orbit shifts of BaAl₂O₄ are from r²SCAN in VASP.", "check_against_measurements": {"summary": "The valence offsets were compared with published measurements on 103 pairs, whatever face was measured, and the conduction offsets on 40, many of them derived from measured gaps. They were 0.91 and 0.93 eV off (root mean square). Half of the valence offsets were within 0.38 eV, but 19 missed by over 1 eV, and the worst by 3.9 eV. Sorted afterwards, those with a face that is said to be made neutral by a partly filled plane, or with a warning of a field, did no better than predicting no change, and those with a gap of over 6 eV were about 1.2 eV off. The work and the dipole are unchecked. About a fifth of the library was added after this comparison: most of its magnets, ordered alloys and semimetals, every crystal of over 24 atoms, and those with Pr, Nd or a noble gas.", "properties": {"valence offset": {"bar": "missed, with a mean error in a change of 0.92 eV, against a bar of 0.35 and 1.76 for predicting no change", "least_change_taken_as_resolved": "0.95 eV"}, "conduction offset": {"bar": "missed, with a mean error in a change of 0.70 eV, against a bar of 0.35 and 1.42 for predicting no change", "least_change_taken_as_resolved": "0.95 eV"}}}, "known_limit": "Our DFT code often warns that a k-mesh, which is shifted off Γ, lacks the crystal's symmetry. For 107 bulk crystals with that warning, the HSE06 gaps were within 0.1 eV of VASP's. Its effect on the slabs is untested.", "warnings": ["Nothing tests how far the two crystals would react in time, or whether this interface could be grown. Other faces, endings or oxygen contents can give very different values."], "caution": "Some of these results are doubtful; see the notes after them.", "substrate": {"formula": "Bi2Te3", "space_group": "R-3m", "lattice_lengths_A": [4.393, 4.393, 31.582], "face": "(0001)", "cells_in_the_ending": 1, "outer_planes_before_relaxing": "Te, Bi at 1.7 Å", "on_the_relaxed_bare_face": "each element's outermost atom lies at a depth of 0.0 Å for Te and 1.7 Å for Bi", "hse06_gap_eV": 0.08, "r2scan_rvv10_gap_without_spin_orbit_coupling_eV": 0.72, "spin_orbit_coupling_included": true, "bare_ionisation_energy_eV": 5.3, "bare_electron_affinity_eV": 5.21}, "film": {"formula": "BaAl2O4", "space_group": "P6_322", "lattice_lengths_A": [5.183, 5.183, 8.867], "face": "(0001)", "cells_in_the_ending": 1, "outer_planes_before_relaxing": "Al, O₃ at 0.5 Å, Al at 1.0 Å, BaO at 2.7 Å", "on_the_relaxed_bare_face": "each element's outermost atom lies at a depth of 0.0 Å for Al, 0.2 Å for O and 2.4 Å for Ba", "note": "The lattice lengths are the unstrained crystal's, and the bare levels the strained film's.", "hse06_gap_eV": 5.63, "r2scan_rvv10_gap_without_spin_orbit_coupling_eV": 4.43, "spin_orbit_coupling_included": true, "bare_ionisation_energy_eV": 7.07, "bare_electron_affinity_eV": 1.43}, "fit": "3 cells of BaAl₂O₄(0001) on 4 of Bi₂Te₃(0001), with [10-10] along [1-210], in 66.9 Å² and 165 atoms; the film is strained by −2.1% and −2.1% in the plane and +1.1% along its normal", "values": {"valence_offset_eV": -1.44, "conduction_offset_eV": 4.11, "work_of_separation_J_per_m2": 0.38, "shortest_distance_across_A": 3.01, "interface_dipole_eV": 0.33, "alignment": "straddling (type I), with the lower conduction edge in Bi₂Te₃ and the higher valence edge in Bi₂Te₃"}, "standard_errors": {}, "definitions": {"valence_offset_eV": "The film's valence edge less the substrate's.", "conduction_offset_eV": "The film's conduction edge less the substrate's.", "work_of_separation_J_per_m2": "The energy to part the interface into two relaxed slabs, with the film still strained.", "shortest_distance_across_A": "The shortest distance between an atom of the substrate and one of the film.", "interface_dipole_eV": "How far joining raises the film's levels against the substrate's, from where a common vacuum level puts them."}, "search": ["the learned potential PET-MAD, with D3's dispersion, relaxed 32 placings of 2 pairs of endings, and has a work of separation of 0.44 J/m² for this one", "Bi₂Te₃ ends, before relaxing and in one cell of its face, in Te, Bi at 1.7 Å", "BaAl₂O₄ ends, before relaxing and in one cell of its face, in Al, O₃ at 0.5 Å, Al at 1.0 Å, BaO at 2.7 Å", "BaAl₂O₄ is chiral, and the search may have laid it in either hand"], "other_endings": ["in the same DFT with BaAl₂O₄ ending in BaO, Al at 1.7 Å, O₃ at 2.2 Å, Al at 2.7 Å, which ranks 0.09 J/m² behind: valence offset −1.20 eV, conduction offset +4.35 eV, dipole −0.61 eV and work of separation 0.28 J/m², with a bare ionisation energy of 5.88 eV for BaAl₂O₄ and O–Te nearest across (its joined cell's furthest atom, of Ba, moved 0.22 Å)"], "bonding": "shortest distance across 3.01 Å (Al–Te, the film's atom first); contacts within 1.17 times their covalent radii and 0.7 Å of both atoms' shortest: Al–Te 3.0 per nm² at 3.01–3.02 Å", "structure": {"cell_A": [[8.786, 0.0, 0.0], [-4.393, 7.609, 0.0], [0.0, 0.0, 67.2]], "symbols": "Te Bi Te Bi Te Te Bi Te Bi Te Te Bi Te Bi Te Te Bi Te Bi Te Te Bi Te Bi Te Te Bi Te Bi Te Te Bi Te Bi Te Te Bi Te Bi Te Te Bi Te Bi Te Te Bi Te Bi Te Te Bi Te Bi Te Te Bi Te Bi Te Ba O Al O O O Al Ba O Al O O O Al Ba O Al O O O Al Ba O Al O O O Al Ba O Al O O O Al Ba O Al O O O Al Ba O Al O O O Al Ba O Al O O O Al Ba O Al O O O Al Ba O Al O O O Al Ba O Al O O O Al Ba O Al O O O Al Ba O Al O O O Al Ba O Al O O O Al Ba O Al O O O Al", "substrate_atoms": 60, "positions_from_the_learned_potential_A": [[0.01, 0.0, 7.7], [2.2, 1.27, 9.41], [0.0, 2.54, 11.47], [0.0, 0.0, 13.51], [2.2, 1.27, 15.23], [0.0, 2.54, 18.24], [2.2, 3.8, 19.96], [2.2, 1.27, 22.0], [0.0, 2.54, 24.03], [2.2, 3.8, 25.75], [2.2, 1.27, 28.77], [-0.0, 2.54, 30.49], [-4.35, 7.6, 32.54], [2.11, 1.26, 34.58], [-0.0, 2.53, 36.35], [-2.19, 3.81, 7.7], [0.01, 5.08, 9.41], [-2.19, 6.34, 11.47], [-2.2, 3.8, 13.51], [-0.0, 5.07, 15.23], [-2.2, 6.34, 18.24], [-0.0, 7.61, 19.96], [-0.0, 5.07, 22.0], [-2.2, 6.34, 24.03], [-0.0, 7.61, 25.75], [0.0, 5.07, 28.77], [-2.2, 6.34, 30.49], [6.56, 3.77, 32.54], [0.03, 5.0, 34.57], [-2.22, 6.4, 36.26], [4.4, 0.0, 7.7], [6.6, 1.27, 9.41], [4.4, 2.54, 11.47], [4.39, 0.0, 13.51], [6.59, 1.27, 15.23], [4.39, 2.54, 18.24], [6.59, 3.8, 19.96], [6.59, 1.27, 22.0], [4.39, 2.54, 24.03], [6.59, 3.8, 25.75], [6.59, 1.27, 28.77], [4.39, 2.54, 30.49], [-0.0, 7.61, 32.52], [6.62, 1.32, 34.58], [4.46, 2.52, 36.27], [2.2, 3.81, 7.7], [4.4, 5.08, 9.41], [2.2, 6.34, 11.47], [2.2, 3.8, 13.51], [4.39, 5.07, 15.23], [2.2, 6.34, 18.24], [4.39, 7.61, 19.96], [4.39, 5.07, 22.0], [2.2, 6.34, 24.03], [4.39, 7.61, 25.75], [4.39, 5.07, 28.77], [2.2, 6.34, 30.49], [2.17, 3.84, 32.54], [4.39, 5.07, 34.64], [2.15, 6.28, 36.26], [4.38, 5.04, 59.27], [2.9, 2.5, 59.5], [2.91, 2.5, 57.77], [-1.53, 3.38, 57.18], [4.37, 3.29, 57.19], [5.89, 0.84, 57.18], [5.84, 2.51, 56.69], [4.37, 5.04, 54.94], [5.84, 2.5, 54.94], [5.84, 2.51, 53.19], [7.25, 1.63, 52.7], [5.89, 4.17, 52.7], [4.37, 1.72, 52.7], [2.91, 2.51, 52.2], [4.37, 5.04, 50.46], [2.9, 2.51, 50.46], [2.91, 2.51, 48.71], [-1.54, 3.38, 48.21], [4.37, 3.29, 48.22], [5.89, 0.85, 48.21], [5.84, 2.51, 47.72], [4.37, 5.04, 45.97], [5.84, 2.51, 45.97], [5.84, 2.51, 44.23], [7.25, 1.63, 43.73], [5.89, 4.17, 43.73], [4.37, 1.72, 43.73], [2.9, 2.5, 43.23], [4.38, 5.04, 41.51], [2.75, 2.49, 41.49], [2.88, 2.52, 39.74], [-1.56, 3.38, 39.13], [4.43, 3.25, 39.53], [5.92, 0.81, 39.21], [5.81, 2.47, 38.93], [-0.02, 2.5, 59.27], [2.9, 7.57, 59.5], [2.91, 7.58, 57.77], [2.87, 0.85, 57.18], [-0.02, 0.76, 57.19], [-2.9, 5.91, 57.18], [-2.95, 7.58, 56.69], [-0.02, 2.51, 54.94], [-2.95, 7.58, 54.94], [-2.95, 7.58, 53.19], [-1.54, 6.7, 52.7], [1.49, 1.63, 52.7], [4.37, 6.79, 52.7], [2.91, 7.58, 52.2], [-0.02, 2.51, 50.46], [2.9, 7.58, 50.46], [2.91, 7.58, 48.71], [2.86, 0.85, 48.21], [-0.02, 0.76, 48.22], [-2.9, 5.92, 48.21], [-2.95, 7.58, 47.72], [-0.02, 2.51, 45.97], [-2.95, 7.58, 45.97], [-2.95, 7.58, 44.23], [-1.54, 6.7, 43.73], [1.49, 1.63, 43.73], [4.37, 6.79, 43.73], [2.91, 7.59, 43.22], [-0.02, 2.5, 41.47], [7.35, 0.1, 41.48], [2.94, 7.58, 39.73], [2.85, 0.86, 39.25], [-0.02, 0.71, 39.11], [-2.91, 5.94, 39.48], [-2.92, 7.54, 38.92], [-0.02, 7.58, 59.27], [-1.49, 5.04, 59.5], [-1.48, 5.04, 57.77], [2.87, 5.92, 57.18], [-0.02, 5.83, 57.19], [1.5, 3.37, 57.18], [1.45, 5.04, 56.69], [-0.02, 7.58, 54.94], [1.44, 5.04, 54.94], [1.44, 5.04, 53.19], [2.86, 4.17, 52.7], [1.49, 6.7, 52.7], [-0.02, 4.26, 52.7], [-1.49, 5.04, 52.2], [-0.02, 7.58, 50.46], [-1.49, 5.04, 50.46], [-1.49, 5.04, 48.71], [2.86, 5.92, 48.21], [-0.02, 5.83, 48.22], [1.49, 3.38, 48.21], [1.44, 5.04, 47.72], [-0.02, 7.58, 45.97], [1.44, 5.04, 45.97], [1.44, 5.04, 44.23], [2.86, 4.17, 43.73], [1.49, 6.7, 43.73], [-0.02, 4.26, 43.73], [-1.48, 5.04, 43.23], [-0.02, 7.57, 41.38], [-1.41, 4.93, 41.48], [-1.49, 4.99, 39.73], [2.81, 5.87, 39.53], [-0.05, 5.8, 39.22], [1.54, 3.39, 39.09], [1.45, 5.07, 38.92]], "relaxed_positions_A": [[0.01, 0.0, 7.7], [2.2, 1.27, 9.41], [0.0, 2.54, 11.47], [0.0, 0.0, 13.51], [2.2, 1.27, 15.23], [0.0, 2.54, 18.24], [2.2, 3.8, 19.96], [2.2, 1.27, 22.0], [0.0, 2.54, 24.03], [2.2, 3.8, 25.75], [2.2, 1.27, 28.77], [0.0, 2.54, 30.49], [-4.37, 7.61, 32.53], [2.11, 1.26, 34.56], [-0.01, 2.54, 36.37], [-2.19, 3.81, 7.7], [0.01, 5.08, 9.41], [-2.19, 6.34, 11.47], [-2.2, 3.8, 13.51], [0.0, 5.07, 15.23], [-2.2, 6.34, 18.24], [0.0, 7.61, 19.96], [0.0, 5.07, 22.0], [-2.2, 6.34, 24.03], [0.0, 7.61, 25.75], [0.0, 5.07, 28.77], [-2.2, 6.34, 30.49], [6.56, 3.78, 32.54], [0.05, 5.0, 34.56], [-2.22, 6.4, 36.27], [4.4, 0.0, 7.7], [6.6, 1.27, 9.41], [4.4, 2.54, 11.47], [4.39, 0.0, 13.51], [6.59, 1.27, 15.23], [4.39, 2.54, 18.24], [6.59, 3.8, 19.96], [6.59, 1.27, 22.0], [4.39, 2.54, 24.03], [6.59, 3.8, 25.75], [6.59, 1.27, 28.77], [4.39, 2.54, 30.49], [-0.01, 7.61, 32.51], [6.62, 1.35, 34.56], [4.43, 2.53, 36.27], [2.2, 3.81, 7.7], [4.4, 5.08, 9.41], [2.2, 6.34, 11.47], [2.2, 3.8, 13.51], [4.39, 5.07, 15.23], [2.2, 6.34, 18.24], [4.39, 7.61, 19.96], [4.39, 5.07, 22.0], [2.2, 6.34, 24.03], [4.39, 7.61, 25.75], [4.39, 5.07, 28.77], [2.2, 6.34, 30.49], [2.18, 3.84, 32.53], [4.38, 5.08, 34.63], [2.15, 6.31, 36.27], [4.38, 5.04, 59.27], [2.9, 2.5, 59.5], [2.91, 2.51, 57.76], [-1.53, 3.39, 57.17], [4.37, 3.3, 57.18], [5.89, 0.84, 57.18], [5.84, 2.51, 56.68], [4.37, 5.04, 54.94], [5.84, 2.51, 54.94], [5.84, 2.51, 53.19], [7.25, 1.63, 52.69], [5.89, 4.17, 52.7], [4.37, 1.72, 52.69], [2.91, 2.51, 52.2], [4.37, 5.04, 50.45], [2.9, 2.51, 50.45], [2.91, 2.51, 48.71], [-1.54, 3.38, 48.21], [4.37, 3.3, 48.21], [5.89, 0.85, 48.21], [5.84, 2.51, 47.71], [4.37, 5.04, 45.97], [5.84, 2.51, 45.97], [5.84, 2.51, 44.22], [7.25, 1.63, 43.73], [5.89, 4.17, 43.73], [4.37, 1.72, 43.73], [2.9, 2.5, 43.23], [4.38, 5.04, 41.54], [2.76, 2.49, 41.48], [2.88, 2.52, 39.73], [-1.56, 3.39, 39.12], [4.43, 3.26, 39.51], [5.91, 0.81, 39.2], [5.81, 2.48, 38.96], [-0.02, 2.51, 59.27], [2.9, 7.57, 59.5], [2.91, 7.58, 57.76], [2.87, 0.85, 57.17], [-0.02, 0.76, 57.18], [-2.9, 5.91, 57.18], [-2.95, 7.58, 56.68], [-0.02, 2.51, 54.94], [-2.95, 7.58, 54.94], [-2.95, 7.58, 53.19], [-1.54, 6.7, 52.69], [1.49, 1.63, 52.7], [4.37, 6.79, 52.69], [2.91, 7.58, 52.2], [-0.02, 2.51, 50.45], [2.9, 7.58, 50.45], [2.91, 7.58, 48.71], [2.86, 0.85, 48.21], [-0.02, 0.76, 48.21], [-2.9, 5.92, 48.21], [-2.95, 7.58, 47.71], [-0.02, 2.51, 45.97], [-2.95, 7.58, 45.97], [-2.95, 7.58, 44.22], [-1.54, 6.7, 43.73], [1.49, 1.63, 43.73], [4.37, 6.79, 43.73], [2.91, 7.59, 43.23], [-0.02, 2.5, 41.51], [7.34, 0.1, 41.48], [2.94, 7.59, 39.73], [2.86, 0.86, 39.23], [-0.02, 0.71, 39.1], [-2.91, 5.95, 39.48], [-2.92, 7.55, 38.95], [-0.02, 7.58, 59.27], [-1.49, 5.04, 59.5], [-1.48, 5.04, 57.76], [2.87, 5.92, 57.17], [-0.02, 5.83, 57.18], [1.5, 3.38, 57.18], [1.45, 5.04, 56.68], [-0.02, 7.58, 54.94], [1.44, 5.04, 54.94], [1.44, 5.04, 53.19], [2.86, 4.17, 52.69], [1.49, 6.71, 52.7], [-0.02, 4.26, 52.69], [-1.49, 5.04, 52.2], [-0.02, 7.58, 50.45], [-1.49, 5.04, 50.45], [-1.49, 5.04, 48.71], [2.86, 5.92, 48.21], [-0.02, 5.83, 48.21], [1.49, 3.38, 48.21], [1.44, 5.04, 47.71], [-0.02, 7.58, 45.97], [1.44, 5.04, 45.97], [1.44, 5.04, 44.22], [2.86, 4.17, 43.73], [1.49, 6.71, 43.73], [-0.02, 4.26, 43.73], [-1.48, 5.04, 43.23], [-0.02, 7.57, 41.43], [-1.4, 4.94, 41.48], [-1.49, 5.0, 39.73], [2.82, 5.88, 39.5], [-0.04, 5.8, 39.21], [1.54, 3.39, 39.07], [1.45, 5.07, 38.95]], "largest_force_eV_per_A": 0.043}, "notes_on_the_results": {"warnings": ["Spin–orbit coupling may close or invert Bi₂Te₃'s gap, so its edges may be out by a few tenths of an eV.", "The comparison with measurements had no search of the whole zone, and took every spin–orbit shift from r²SCAN, so it doesn't test how the edges of Bi₂Te₃ are found here."]}, "run_times": ["structure search with the learned potential PET-MAD and D3 (165 atoms): 316 s on 16 vCPUs (AMD EPYC).", "r²SCAN+rVV10 potentials and edges of a bulk crystal in our DFT code, 2 runs (5 to 14 atoms): 6 to 7 s each on 16 vCPUs (AMD EPYC).", "HSE06 band edges of a bulk crystal in our DFT code, 2 runs (5 to 14 atoms): 10 to 11 s each on 16 vCPUs (AMD EPYC).", "r²SCAN+rVV10 relaxation of a slab in our DFT code, 5 runs (60 to 165 atoms): 41 to 893 s each on 16 vCPUs (Intel Xeon).", "r²SCAN+rVV10 single point of a slab in our DFT code, 5 runs (60 to 165 atoms): 53 to 830 s each on 16 vCPUs (AMD EPYC, Intel Xeon).", "HSE06 band edges of Bi₂Te₃, at listed points and over the zone, in our DFT code (5 atoms): 14 s on 16 vCPUs (AMD EPYC).", "HSE06 band edges of Bi₂Te₃ over the zone, without and with spin–orbit coupling, each started from r²SCAN, in our DFT code (5 atoms): 174 s on 16 vCPUs (Intel Xeon).", "HSE06 band edges of BaAl₂O₄, at listed points and over the zone, in our DFT code (14 atoms): 23 s on 16 vCPUs (AMD EPYC)."]}